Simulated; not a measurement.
{"property": "nucleation of a metal on a surface: a small cluster, flat against heaped", "metal": "Au", "atoms": 4, "substrate": "Ir(111)", "series": ["Au clusters on Ir(111), by the number of atoms", "Clusters of 4 atoms on Ir(111), by the metal", "Clusters of 4 Au atoms, by the substrate"], "slab": "The slab was cut from the bulk crystal, and its lowest 32 atoms are held. Its cell has 64 atoms.", "method": "Plane-wave PAW DFT, with a dipole correction, a 3×3 k-mesh and 0.15 eV of Gaussian smearing, from which the energies are extrapolated to none. r²SCAN+rVV10 (cutoff 570 eV) chose the structures. RPBE (420 eV) and PBEsol (420 eV) relaxed those again wherever they give a value, with no wider search. Each of these has its own lattice constant. In the DFT code each final energy had a search for lower electronic states with collinear spins, which doesn't try every magnetic order. There is no spin–orbit, zero-point or thermal term, and no vibrations were calculated. The free atom is in each method's lowest state, which needn't be the real atom's.", "search": "The learned potentials PET-MAD-S v1.6.0 and PET-OMat-S v1.0.0 (with D3) relaxed 200 random, grown and altered starts, and any that split or came within 4.3 Å of its periodic image was dropped. r²SCAN+rVV10 at 450 eV on a 2×2 k-mesh shifted off Γ began to relax 17 of their low structures, and went on with 7, of which 3 had the full settings. A potential also chose some of the relaxations' steps, but every structure here ends on DFT's own forces (at most 0.06 eV/Å, or 0.08 in the other relaxed methods).", "definitions": "A cluster is heaped if an atom sits on top of others, or stands over 1.2 Å above one and clearly further from the slab, so an upright one counts. Any other is called flat, and can be tilted, puckered or even three-dimensional. Either may be a saddle. One under which a bond of the slab has parted counts apart, as reacted. Reactions, alloying and defects weren't searched for. But for their difference, the energies are of the lower of flat and heaped, and a positive binding is a gain.", "known_errors": "This method missed our own marks against measurements. In r²SCAN+rVV10, dimers' binding on metals had a median error of 47% (0.09 eV; always guessing the measured median gives 34%), too strong in 6 of 14, with the right sign in 10 of 11 changes over 0.1 eV. Lone atoms' binding, nearly all on metals, had a median error of 26% (0.53 eV; always guessing the measured median gives 15%), too strong in 21 of 26, with the right sign in 48 of 62 changes over 0.1 eV. Whether the flat cluster of six is the lower gave the observed wetting in 50 of 59 pairs, and wrongly said 'wets' in 9 and 'does not wet' in 0, while guessing that metals alone are wetted gets 50. No nitride, silica or passivated face was among these. A search of twice the effort from another seed, on 25 random pairs of this sort, ended over 0.1 eV lower for 8 of 129 structures and as much higher for 1 (by at most 1.2 eV, or 11% of that one's binding against free atoms). It found 6 forms that the first hadn't, and missed 3. With a denser mesh (and a metal one layer thicker) or a wider sheet, the binding per atom of 12 clusters of four against free atoms moved by at most 0.09 eV (2%). Heaped less flat moved by at most 0.11 eV (10% of its mean size), but for one case whose new search missed the lowest heap, by 2.0 eV.", "doubts": ["Some of these results are doubtful; see the notes after them."], "energies_eV": {"heaped less flat, for the whole cluster (positive if flat is lower)": {"r²SCAN+rVV10": 0.35, "RPBE": 0.01, "PBEsol": 0.3}, "binding per atom, against lone adatoms": {"r²SCAN+rVV10": 0.18, "RPBE": 0.05, "PBEsol": 0.2}, "binding of the last atom, against a lone adatom": {"r²SCAN+rVV10": 0.32, "RPBE": 0.04, "PBEsol": 0.36}, "energy per atom over the bulk metal": {"r²SCAN+rVV10": 0.19, "RPBE": -0.01, "PBEsol": 0.17}, "binding per atom, against free atoms": {"r²SCAN+rVV10": 3.63, "RPBE": 2.47, "PBEsol": 3.56}, "binding against two clusters, of 2 and 2 atoms": {"r²SCAN+rVV10": 0.41, "RPBE": 0.11, "PBEsol": 0.45}}, "agreement_on_the_sign": {"heaped less flat, for the whole cluster (positive if flat is lower)": "too close to tell, as a value is within 0.05 eV of zero", "binding per atom, against lone adatoms": "all 3 methods agree"}, "structures_in_r²SCAN+rVV10": {"surface_cell_ang": [[10.84, 0.0], [5.42, 9.39]], "flat": {"shape": "planar", "raised_atoms": 0, "distances_between_neighbours_ang": [2.8, 2.8, 2.82, 2.82, 2.87], "each_atom's_nearest_in_the_slab_ang": ["Ir 2.69, Ir 2.74, Ir 2.74", "Ir 2.72, Ir 2.77, Ir 2.81", "Ir 2.72, Ir 2.77, Ir 2.80", "Ir 2.71, Ir 2.71, Ir 2.77"], "heights_over_the_clean_slab's_highest_atom_but_H_ang": [2.22, 2.26, 2.26, 2.23], "largest_move_of_a_slab_atom_but_H_ang": 0.06, "bader_charge_e": -0.3, "atoms'_Hirshfeld_moments_muB": [0.0, 0.0, 0.0, 0.0], "moment_of_the_cell_muB": 0.0, "work_function_eV": 4.91, "binding_within_the_cluster_lifted_off_and_frozen_eV": 6.29, "binding_of_that_frozen_cluster_to_the_slab_eV": 8.24, "distance_to_its_periodic_image_ang": 7.1, "atoms_from_its_middle_ang": ["Au 0.00 2.42 -0.02", "Au 1.43 -0.01 0.02", "Au -1.43 0.00 0.02", "Au 0.00 -2.41 -0.02"], "nearest_slab_atoms_ang": ["Ir 0.00 3.97 -2.23", "Ir 1.38 -3.16 -2.22", "Ir -1.39 -3.16 -2.22", "Ir 2.76 -0.78 -2.22", "Ir -2.76 -0.78 -2.22", "Ir 1.41 1.60 -2.23", "Ir -1.41 1.60 -2.23", "Ir 0.00 -0.79 -2.26"]}, "heaped": {"shape": "three-dimensional", "raised_atoms": 1, "distances_between_neighbours_ang": [2.68, 2.68, 2.68, 2.95, 2.95, 2.95], "each_atom's_nearest_in_the_slab_ang": ["Ir 2.64, Ir 2.78, Ir 2.78", "Ir 2.64, Ir 2.78, Ir 2.78", "Ir 2.64, Ir 2.78, Ir 2.78", "Ir 4.58"], "heights_over_the_clean_slab's_highest_atom_but_H_ang": [2.23, 2.23, 2.23, 4.3], "largest_move_of_a_slab_atom_but_H_ang": 0.05, "bader_charge_e": -0.21, "atoms'_Hirshfeld_moments_muB": [0.0, 0.0, 0.0, 0.0], "moment_of_the_cell_muB": 0.0, "work_function_eV": 4.92, "binding_within_the_cluster_lifted_off_and_frozen_eV": 5.55, "binding_of_that_frozen_cluster_to_the_slab_eV": 8.62, "distance_to_its_periodic_image_ang": 7.9, "atoms_from_its_middle_ang": ["Au -1.47 -0.85 -0.52", "Au 0.00 1.70 -0.52", "Au 1.47 -0.85 -0.52", "Au 0.00 0.00 1.55"], "nearest_slab_atoms_ang": ["Ir -2.74 -1.58 -2.72", "Ir 2.74 -1.58 -2.72", "Ir 0.00 3.17 -2.72", "Ir 0.00 -1.61 -2.74", "Ir -1.40 0.81 -2.74", "Ir 1.40 0.81 -2.74"]}}, "lone_adatom": {"binding_against_the_free_atom_eV": {"r²SCAN+rVV10": 3.45, "RPBE": 2.42, "PBEsol": 3.36}, "in_r²SCAN+rVV10": {"each_atom's_nearest_in_the_slab_ang": ["Ir 2.68, Ir 2.68, Ir 2.68"], "heights_over_the_clean_slab's_highest_atom_but_H_ang": [2.16], "largest_move_of_a_slab_atom_but_H_ang": 0.04, "bader_charge_e": -0.07, "atoms'_Hirshfeld_moments_muB": [0.0], "moment_of_the_cell_muB": 0.0, "work_function_eV": 5.13}}, "free_atom's_unpaired_electrons": {"r²SCAN+rVV10": 1.0, "RPBE": 1.0, "PBEsol": 1.0}, "bulk_metal_cohesive_energy_eV": {"r²SCAN+rVV10": 3.82, "RPBE": 2.46, "PBEsol": 3.73}, "clean_slab_in_r²SCAN+rVV10": {"work_function_eV": 5.57}, "other_runs": "Those of the lone adatom, the clean slab and the other references are in this pair's record of two atoms, and each smaller cluster's in its own.", "notes_on_the_results": {"doubts": ["With 4 Au a learned potential gave a lower structure that came too near its periodic image, such as an endless chain, so a larger cell may hold a lower and longer shape."]}, "run_times": ["search for a cluster's structures on the learned potential PET-MAD-S v1.6.0 (68 atoms): 186 s on 8 vCPUs (Intel Xeon).", "search for a cluster's structures on the learned potential PET-OMat-S v1.0.0 (68 atoms): 182 s on 8 vCPUs (AMD EPYC).", "r²SCAN+rVV10 points of a first look at a cluster (first steps chosen on PET-MAD-S v1.6.0, corrected to them), in the DFT code, 9 runs (68 atoms): 105 to 174 s each on 8 vCPUs (AMD EPYC 9755, Intel Xeon).", "r²SCAN+rVV10 points of a first look at a cluster (first steps chosen on PET-OMat-S v1.0.0, corrected to them), in the DFT code, 8 runs (68 atoms): 103 to 242 s each on 8 vCPUs (AMD EPYC 9755, Intel Xeon).", "r²SCAN+rVV10 points that relax a cluster, with the search for lower states (first steps chosen on PET-OMat-S v1.0.0, corrected to them), in the DFT code, 2 runs (68 atoms): 2,197 to 2,372 s each on 16 vCPUs (AMD EPYC 9755, Intel Xeon).", "r²SCAN+rVV10 points that relax a cluster, with the search for lower states (first steps chosen on PET-MAD-S v1.6.0, corrected to them), in the DFT code (68 atoms): 1,471 s on 16 vCPUs (Intel Xeon).", "RPBE points that relax a cluster, with the search for lower states (first steps chosen on PET-OMat-S v1.0.0, corrected to them), in the DFT code (68 atoms): 290 s on 16 vCPUs (AMD EPYC).", "PBEsol points that relax a cluster, with the search for lower states (first steps chosen on PET-OMat-S v1.0.0, corrected to them), in the DFT code (68 atoms): 278 s on 16 vCPUs (Intel Xeon).", "r²SCAN+rVV10 single points of a cluster lifted off its slab, with the search for lower states, in the DFT code, 2 runs (4 atoms): 131 to 150 s each on 8 vCPUs (AMD EPYC 9755).", "RPBE points that relax a cluster, with the search for lower states (first steps chosen on PET-MAD-S v1.6.0, corrected to them), in the DFT code (68 atoms): 326 s on 16 vCPUs (AMD EPYC).", "PBEsol points that relax a cluster, with the search for lower states (first steps chosen on PET-MAD-S v1.6.0, corrected to them), in the DFT code (68 atoms): 525 s on 16 vCPUs (Intel Xeon)."]}